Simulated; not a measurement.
{"reaction": "In(CH3)3 + Zn(C2H5)2 → In(C2H5)(CH3)2 + Zn(C2H5)(CH3)", "what": "Exchange of ligands in the gas: CH3 on In changes places with C2H5 on the Zn of Zn(C2H5)2.", "about": "One reaction of two uncharged molecules in the gas. The first is a precursor for atomic layer or chemical vapour deposition, a fragment of one or the product of its earlier exchanges, and the other a co-reactant, etchant, by-product or radical that it may meet. Such reactions run where doses overlap, and are only analogues of those on a surface. The reaction was listed by rule, so the same pair may react faster in another way, and its molecules may never have been made. Each is taken as a monomer, though some, such as BH3 and many of Al's, dimerise. Formulas show which atoms are joined, and no multiple bonds.", "method": {"program": "PySCF 2.15.1, in Gaussian basis sets with density fitting. Elements beyond Kr have scalar-relativistic core potentials, and lighter ones no relativity.", "search": "The learned potential OrbMol-v2 searched each molecule's shapes, conformers and spins. It sought the path from random guesses with the bonds half made, and by drawing the free molecules together, and followed each saddle down on both sides. Isomers of one complex are taken to interconvert freely.", "structures": "The lowest few forms of each molecule and the lowest path's saddles were relaxed in ωB97X-D3(BJ), in def2-TZVP with def2-SVP on C and H. So were that path's intermediates, and the reactants' complex and the deepest one where the potential binds them by over 34 kJ/mol, in one whole spin. That functional also gave the harmonic vibrations (by finite differences), the dipoles, the Mayer bond orders and the Hirshfeld charges, whose free atoms are spherical, spin-restricted Hartree–Fock ones.", "energies": "Single points on those structures in def2-TZVPD, with no counterpoise correction. ωB97M-V is the main method, and each molecule has the spin that is lowest in it. Open shells are unrestricted, and so is a singlet saddle, pair's complex or molecule with a partly filled d shell, where ωB97X-D3(BJ) finds that lower. Those states were tested for stability only in that functional, from which the others start. The d⁰ molecules of Cr, Ru and Os were tested too, unless a doubt says otherwise, but are taken as open shells only where all four functionals prefer that by 8 kJ/mol or more, since exact exchange favours it. Other singlet molecules are restricted and untested. r²SCAN has no exact exchange, and usually puts barriers too low. Spin–orbit coupling is left out, but for the levels of free O, OH and halogen atoms, which are from separate first-order PBE0 runs in our DFT code.", "CCSD(T)": "On restricted Hartree–Fock orbitals with a frozen core, in def2-TZVPP, plus MP2's change on going to def2-QZVPP. It isn't extrapolated to a complete basis. Transition metals' outer s and p shells, and the d shells of Ga to Br and In to I, are correlated in these valence bases with no counterpoise correction, which overbinds their saddles and complexes (by up to 26 kJ/mol, or 39%, in a few tests in MP2).", "thermal_terms": "Ideal gases at 1 bar, of rigid rotors with unscaled harmonic vibrations, each in one conformer. The entropy of modes under about 100 cm⁻¹ is damped by Grimme's formula. All the methods share these terms."}, "known_errors": ["Against measurements on small molecules, ωB97M-V missed three of our five marks. Its reaction enthalpies are off by 7 kJ/mol on average (8%) in 27 cases with no transition metal, which passed, and by 20 (24%) in 14 with one, which missed. Its 16 rates of abstraction are off threefold on average, which passed. Its 12 other rates are off twentyfold, and their changes between like cases by 106%, which missed. The worst are its only two of transition metals: Ti(NMe2)4 with NH3 is ten million times too slow, for no known reason, and Fe(CO)4 with H2, which changes spin, 20,000 times too fast. Its 20 activation energies are off by 7 kJ/mol (42%), which missed. In that order CCSD(T), which lacks that Ti case, is off by 6%, 16%, elevenfold, eightfold and 21%. Four more cases have no calculated rate. Nearly all the rates are of silanes and germanes, and none is of Mo, W, Ru, Rh or Ir, nor of an exchange between centres, a silylation, an addition to an oxo or a transfer of O.", "In 47 random cases with a rate, most of them small, a separate search from other random starts gave one over ten times higher in 1 (2%), by 300,000 times, and over ten times lower in 2.", "DFT refines only the potential's lowest saddle for a stage, unless that fails. "], "molecules": {"In(CH3)3": {"spin": "singlet", "reacting_bonds": ["In–C 2.15 Å, order 1.03"], "charges_e": ["In +0.60"], "dipole_D": 0.01, "symmetry_number": 6}, "Zn(C2H5)2": {"spin": "singlet", "reacting_bonds": ["Zn–C 1.96 Å, order 0.97"], "charges_e": ["Zn +0.48"], "dipole_D": 0.13, "symmetry_number": 2}, "In(C2H5)(CH3)2": {"spin": "singlet", "reacting_bonds": ["In–C 2.16 Å, order 0.97"], "charges_e": ["In +0.59"], "dipole_D": 0.13, "symmetry_number": 1}, "Zn(C2H5)(CH3)": {"spin": "singlet", "reacting_bonds": ["Zn–C 1.94 Å, order 1.01"], "charges_e": ["Zn +0.48"], "dipole_D": 0.09, "symmetry_number": 1}}, "reaction_enthalpy_at_298_K_kJ_mol": {"ωB97M-V": -5.2, "PW6B95-D3(BJ)": -4.7, "PBE0-D3(BJ)": -4.7, "r²SCAN-D4": -4.6, "CCSD(T)": -4.6, "range": "0.6 kJ/mol, of values near zero", "signs": "agree"}, "of_which_zero_point_kJ_mol": 0.0, "reaction_entropy_at_298_K_J_mol_K": 4.1, "ωB97M-V_reaction_free_energy_at_1_bar_kJ_mol": {"100 °C": -6.8, "200 °C": -7.3, "300 °C": -7.7, "400 °C": -8.2}, "paths": [{"whole_spin": "singlet", "tries": 176, "path": "The lowest found, which DFT didn't confirm whole, so it has no rate. A lower one may exist.", "stages": [{"no_saddle_in_DFT": "The potential has one between the reactants' complex and the products' complex. DFT converged no saddle from it.", "electronic_energy_of_the_potentials_saddle_over_the_free_reactants_kJ_mol": {"ωB97M-V": -21.8, "PW6B95-D3(BJ)": -21.0, "PBE0-D3(BJ)": -21.0, "r²SCAN-D4": -27.1, "range": "6.1 kJ/mol, 27% of their mean size", "signs": "agree"}}], "lowest_complexes_found": [{"what": "the products' complex", "enthalpy_over_the_free_reactants_at_298_K_kJ_mol": {"ωB97M-V": -33.4, "PW6B95-D3(BJ)": -32.8, "PBE0-D3(BJ)": -29.7, "r²SCAN-D4": -36.3, "range": "6.6 kJ/mol, 20% of their mean size", "signs": "agree"}, "entropy_at_298_K_J_mol_K": -184.1, "parting": ["In–C 2.76 Å, order 0.11", "Zn–C 2.91 Å, order 0.06"], "forming": ["In–C 2.19 Å, order 0.92", "Zn–C 1.98 Å, order 0.99"], "charge_on_the_first_reactants_atoms_e": -0.07}, {"what": "the reactants' complex", "enthalpy_over_the_free_reactants_at_298_K_kJ_mol": {"ωB97M-V": -29.0, "PW6B95-D3(BJ)": -28.5, "PBE0-D3(BJ)": -26.0, "r²SCAN-D4": -31.9, "range": "5.9 kJ/mol, 20% of their mean size", "signs": "agree"}, "entropy_at_298_K_J_mol_K": -184.4, "parting": ["In–C 2.18 Å, order 0.98", "Zn–C 2.00 Å, order 0.92"], "forming": ["In–C 2.79 Å, order 0.09", "Zn–C 2.89 Å, order 0.08"], "charge_on_the_first_reactants_atoms_e": -0.08}]}], "run_times": ["search over shapes, conformers and spins, with the learned potential OrbMol-v2, 4 runs (12 to 16 atoms): 16 to 41 s each on 4 vCPUs (AMD EPYC, Intel Xeon).", "ωB97X-D3(BJ) relaxations and vibrations, and single points in four functionals, in PySCF, 2 runs (12 to 13 atoms): 303 to 356 s each on 4 vCPUs (AMD EPYC, Intel Xeon).", "ωB97X-D3(BJ) relaxations and vibrations, and single points in four functionals, in PySCF, 2 runs (15 to 16 atoms): 303 to 378 s each on 8 vCPUs (AMD EPYC).", "search for a reaction's path, with the learned potential OrbMol-v2, 2 runs (28 atoms): 967 to 1,309 s each on 16 vCPUs (AMD EPYC, Intel Xeon).", "ωB97X-D3(BJ) saddle search and vibrations, and single points in four functionals, in PySCF (28 atoms): 14,002 s on 8 vCPUs (AMD EPYC).", "ωB97X-D3(BJ) relaxation of a complex, its vibrations, and single points in four functionals, in PySCF, 2 runs (28 atoms): 3,806 to 4,868 s each on 8 vCPUs (AMD EPYC, Intel Xeon).", "CCSD(T) in a triple-zeta basis, and MP2 in that and a quadruple-zeta one, in PySCF, 2 runs (12 to 13 atoms): 517 to 575 s each on 8 vCPUs (AMD EPYC).", "CCSD(T) in a triple-zeta basis, and MP2 in that and a quadruple-zeta one, in PySCF, 2 runs (15 to 16 atoms): 995 to 1,568 s each on 16 vCPUs (AMD EPYC)."]}